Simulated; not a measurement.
{"series": "Wet etching of SiF₃–OSi(OH)₃ by water", "what_changes": "the number of explicit waters", "about": "These values are gathered from the members' own records, and the series may have further members that aren't given here. A pair of members is compared in the methods that have both. The methods disagree on it if two put it in opposite orders, each by more than any stated margin, and it's otherwise too close to tell if one is within that margin. Signs are counted likewise. A percentage is null where the mean size is within the margin. Agreement between methods doesn't show that they're right.", "quantities": [{"quantity": "the free-energy barrier at 25 °C, in kJ/mol, as the largest rise from the separate reactants, their complex or an intermediate", "methods_and_checks": ["Each cluster is a free molecule, whose name gives the bond that breaks after a dash, or as atoms 1 and 2 of its SMILES, and one step's rate isn't a film's etch rate. The functionals' values are def2-TZVPD single points by PySCF 2.15.1, in SMD water unless another continuum is named, on B3LYP-D4's structures, which a learned potential proposed, and with B3LYP-D4's vibrations. Any CCSD(T) is Psi4 1.11's DLPNO, with MP2's correction to the basis limit and ωB97M-V's solvation. The separate reactants are the cluster alone, and the etchant with its waters, each at 1 mol/L but for water, which is pure. Every method's barrier is along the path whose top is the lowest found by ωB97M-V, though it may start from a minimum beside that path, and every method's highest free energy is on that same path, which needn't be the lowest by the other methods. These calculations missed their check against measurements. ωB97M-V's barriers are 13 kJ/mol (17%) off on average for molecules in water, and order 49 of 53 clearly different pairs rightly, but its differences are about as far off as the measured ones are large. Against films' etch rates it's 27 kJ/mol (30%) off for Si, Ge and their compounds, and 44 (54%) too low for metals' oxides. It orders only 24 of 35 clear pairs of films rightly, and wrongly makes nitride faster than silica in dilute HF, and Ge slower than Si in H₂O₂."], "members": [{"member": "no further water molecules", "note": "Associative.", "ωB97M-V": 115.4, "PBE0-D3(BJ)": 112.3, "r²SCAN-D4": 107.3, "LC-ωPBE-D3(BJ)": 112.6, "CCSD(T)": 128.4, "ωB97M-V in C-PCM": 116.7}, {"member": "1 further water molecule", "note": "Associative. Its record lists a doubt.", "ωB97M-V": 49.4, "PBE0-D3(BJ)": 49.9, "r²SCAN-D4": 41.3, "LC-ωPBE-D3(BJ)": 48.9, "CCSD(T)": 62.9, "ωB97M-V in C-PCM": 58.7}, {"member": "2 further water molecules", "note": "Associative.", "ωB97M-V": 34.4, "PBE0-D3(BJ)": 34.6, "r²SCAN-D4": 28.9, "LC-ωPBE-D3(BJ)": 38.3, "CCSD(T)": 44.4, "ωB97M-V in C-PCM": 36.1}, {"member": "3 further water molecules", "note": "Associative.", "ωB97M-V": 27.2, "PBE0-D3(BJ)": 28.9, "r²SCAN-D4": 22.9, "LC-ωPBE-D3(BJ)": 29.9, "CCSD(T)": 42.0, "ωB97M-V in C-PCM": 38.0}, {"member": "4 further water molecules", "note": "Associative. Its record lists a doubt.", "ωB97M-V": 35.1, "PBE0-D3(BJ)": 39.7, "r²SCAN-D4": 38.8, "LC-ωPBE-D3(BJ)": 40.2, "ωB97M-V in C-PCM": 40.8}, {"member": "6 further water molecules", "note": "Associative. Its record lists a doubt.", "ωB97M-V": 28.3, "PBE0-D3(BJ)": 32.3, "r²SCAN-D4": 33.0, "LC-ωPBE-D3(BJ)": 31.8, "ωB97M-V in C-PCM": 29.0}], "agreement": {"margin": 4.0, "all methods": {"on_each_member's_sign": {"agree": 6, "disagree": 0}, "on_each_pair's_order": {"agree": 9, "disagree": 2, "too_close_to_tell": 4}}, "PBE0-D3(BJ) against ωB97M-V": {"on_each_member's_sign": {"agree": 6, "disagree": 0}, "on_each_pair's_order": {"agree": 12, "disagree": 0, "too_close_to_tell": 3}, "mean_difference": 1.32, "mean_absolute_difference_as_percent_of_the_mean_size": 4.9, "mean_absolute_difference_in_changes_between_members_as_percent_of_their_mean_size": 10.1}, "r²SCAN-D4 against ωB97M-V": {"on_each_member's_sign": {"agree": 6, "disagree": 0}, "on_each_pair's_order": {"agree": 11, "disagree": 1, "too_close_to_tell": 3}, "mean_difference": -2.93, "mean_absolute_difference_as_percent_of_the_mean_size": 11.9, "mean_absolute_difference_in_changes_between_members_as_percent_of_their_mean_size": 19.9}, "LC-ωPBE-D3(BJ) against ωB97M-V": {"on_each_member's_sign": {"agree": 6, "disagree": 0}, "on_each_pair's_order": {"agree": 13, "disagree": 0, "too_close_to_tell": 2}, "mean_difference": 1.98, "mean_absolute_difference_as_percent_of_the_mean_size": 6.4, "mean_absolute_difference_in_changes_between_members_as_percent_of_their_mean_size": 10.6}, "ωB97M-V in C-PCM against ωB97M-V": {"on_each_member's_sign": {"agree": 6, "disagree": 0}, "on_each_pair's_order": {"agree": 11, "disagree": 0, "too_close_to_tell": 4}, "mean_difference": 4.92, "mean_absolute_difference_as_percent_of_the_mean_size": 10.2, "mean_absolute_difference_in_changes_between_members_as_percent_of_their_mean_size": 15.5}, "CCSD(T) against ωB97M-V": {"on_each_member's_sign": {"agree": 4, "disagree": 0}, "on_each_pair's_order": {"agree": 5, "disagree": 0, "too_close_to_tell": 1}, "mean_difference": 12.8, "mean_absolute_difference_as_percent_of_the_mean_size": 22.7, "mean_absolute_difference_in_changes_between_members_as_percent_of_their_mean_size": 5.3}}}, {"quantity": "the path's highest free energy above the separate reactants at 25 °C, in kJ/mol", "methods_and_checks": ["Each cluster is a free molecule, whose name gives the bond that breaks after a dash, or as atoms 1 and 2 of its SMILES, and one step's rate isn't a film's etch rate. The functionals' values are def2-TZVPD single points by PySCF 2.15.1, in SMD water unless another continuum is named, on B3LYP-D4's structures, which a learned potential proposed, and with B3LYP-D4's vibrations. Any CCSD(T) is Psi4 1.11's DLPNO, with MP2's correction to the basis limit and ωB97M-V's solvation. The separate reactants are the cluster alone, and the etchant with its waters, each at 1 mol/L but for water, which is pure. Every method's barrier is along the path whose top is the lowest found by ωB97M-V, though it may start from a minimum beside that path, and every method's highest free energy is on that same path, which needn't be the lowest by the other methods. These calculations missed their check against measurements. ωB97M-V's barriers are 13 kJ/mol (17%) off on average for molecules in water, and order 49 of 53 clearly different pairs rightly, but its differences are about as far off as the measured ones are large. Against films' etch rates it's 27 kJ/mol (30%) off for Si, Ge and their compounds, and 44 (54%) too low for metals' oxides. It orders only 24 of 35 clear pairs of films rightly, and wrongly makes nitride faster than silica in dilute HF, and Ge slower than Si in H₂O₂."], "members": [{"member": "no further water molecules", "ωB97M-V": 115.4, "PBE0-D3(BJ)": 112.3, "r²SCAN-D4": 107.3, "LC-ωPBE-D3(BJ)": 112.6, "CCSD(T)": 128.4, "ωB97M-V in C-PCM": 116.7}, {"member": "1 further water molecule", "ωB97M-V": 49.4, "PBE0-D3(BJ)": 49.9, "r²SCAN-D4": 41.3, "LC-ωPBE-D3(BJ)": 48.9, "CCSD(T)": 62.9, "ωB97M-V in C-PCM": 58.7}, {"member": "2 further water molecules", "ωB97M-V": 34.4, "PBE0-D3(BJ)": 34.6, "r²SCAN-D4": 27.8, "LC-ωPBE-D3(BJ)": 38.3, "CCSD(T)": 44.4, "ωB97M-V in C-PCM": 36.1}, {"member": "3 further water molecules", "ωB97M-V": 27.2, "PBE0-D3(BJ)": 28.9, "r²SCAN-D4": 20.9, "LC-ωPBE-D3(BJ)": 29.9, "CCSD(T)": 42.0, "ωB97M-V in C-PCM": 38.0}, {"member": "4 further water molecules", "ωB97M-V": 35.1, "PBE0-D3(BJ)": 38.4, "r²SCAN-D4": 30.2, "LC-ωPBE-D3(BJ)": 40.2, "ωB97M-V in C-PCM": 40.8}, {"member": "6 further water molecules", "ωB97M-V": 17.8, "PBE0-D3(BJ)": 16.6, "r²SCAN-D4": 10.8, "LC-ωPBE-D3(BJ)": 18.6, "ωB97M-V in C-PCM": 28.9}], "agreement": {"margin": 4.0, "all methods": {"on_each_member's_sign": {"agree": 6, "disagree": 0}, "on_each_pair's_order": {"agree": 12, "disagree": 0, "too_close_to_tell": 3}}, "PBE0-D3(BJ) against ωB97M-V": {"on_each_member's_sign": {"agree": 6, "disagree": 0}, "on_each_pair's_order": {"agree": 14, "disagree": 0, "too_close_to_tell": 1}, "mean_difference": 0.233, "mean_absolute_difference_as_percent_of_the_mean_size": 3.6, "mean_absolute_difference_in_changes_between_members_as_percent_of_their_mean_size": 7.4}, "r²SCAN-D4 against ωB97M-V": {"on_each_member's_sign": {"agree": 6, "disagree": 0}, "on_each_pair's_order": {"agree": 14, "disagree": 0, "too_close_to_tell": 1}, "mean_difference": -6.83, "mean_absolute_difference_as_percent_of_the_mean_size": 14.7, "mean_absolute_difference_in_changes_between_members_as_percent_of_their_mean_size": 3.9}, "LC-ωPBE-D3(BJ) against ωB97M-V": {"on_each_member's_sign": {"agree": 6, "disagree": 0}, "on_each_pair's_order": {"agree": 14, "disagree": 0, "too_close_to_tell": 1}, "mean_difference": 1.53, "mean_absolute_difference_as_percent_of_the_mean_size": 5.7, "mean_absolute_difference_in_changes_between_members_as_percent_of_their_mean_size": 9.8}, "ωB97M-V in C-PCM against ωB97M-V": {"on_each_member's_sign": {"agree": 6, "disagree": 0}, "on_each_pair's_order": {"agree": 12, "disagree": 0, "too_close_to_tell": 3}, "mean_difference": 6.65, "mean_absolute_difference_as_percent_of_the_mean_size": 14.3, "mean_absolute_difference_in_changes_between_members_as_percent_of_their_mean_size": 14.4}, "CCSD(T) against ωB97M-V": {"on_each_member's_sign": {"agree": 4, "disagree": 0}, "on_each_pair's_order": {"agree": 5, "disagree": 0, "too_close_to_tell": 1}, "mean_difference": 12.8, "mean_absolute_difference_as_percent_of_the_mean_size": 22.7, "mean_absolute_difference_in_changes_between_members_as_percent_of_their_mean_size": 5.3}}}]}